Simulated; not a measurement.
{"material": "amorphous Si₇₆Sc₂₄ oxide", "family": "silicate, aluminate and oxynitride glasses", "design": {"Al": 0, "Mg": 0, "Sr": 0, "La": 0, "Y": 0, "Sc": 24, "Ta": 0, "Ti": 0, "nitrogen": 0}, "nominal_atomic_percent": {"Si": 26.39, "Sc": 8.33, "O": 65.28}, "method": "One small cell of this glass, which a learned potential quenched from the melt. r²SCAN in the DFT code relaxed the atoms without spin, in a cell whose volume the potential had set, and HSE06 was run on the result. A gap lies between a cell's highest filled and lowest empty levels at Γ, so tail and defect states count. The formation energy is from the elements' crystals and O₂ and N₂ molecules, with no correction. The quench is many orders of magnitude faster than any real melt's, and the glass has no hydrogen or pores, so a deposited film may be denser or lighter. This composition may crystallise or unmix when it is really melted.", "check_against_measurements": "None of these values has been checked against measurements.", "atoms_in_the_cell": {"O": 51, "Sc": 6, "Si": 21}, "shows_crystalline_order": false, "formation_energy_ev_per_atom": -3.068, "r2scan_gap_ev": 4.218, "hse06_gap_ev": 5.508, "relaxation": {"converged": true, "steps": 6, "energy_change_ev": -0.109, "largest_force_left_ev_per_angstrom": 0.041}, "structure_from_the_learned_potential": {"cubic_cell_side_angstrom": 10.451, "positions_angstrom": {"O": [[9.536, 2.647, 4.042], [7.193, 7.888, 6.977], [9.218, 0.694, 5.814], [4.08, 9.827, 0.622], [3.713, 0.268, 4.072], [5.062, 1.639, 2.26], [10.353, 6.913, 6.606], [0.614, 9.387, 7.612], [4.457, 1.286, 6.876], [9.795, 7.839, 9.602], [3.422, 2.907, 3.942], [4.617, 6.566, 8.288], [7.38, 1.076, 1.092], [6.807, 3.625, 1.848], [6.214, 10.064, 5.863], [3.181, 0.849, 9.042], [7.685, 4.598, 4.06], [1.974, 7.159, 8.114], [2.075, 1.124, 1.004], [4.799, 7.923, 5.617], [0.995, 6.007, 1.064], [5.119, 5.04, 10.303], [0.959, 3.429, 1.772], [7.452, 8.923, 1.838], [0.504, 0.376, 3.766], [8.578, 0.104, 8.402], [3.492, 5.091, 5.54], [7.029, 8.072, 4.307], [2.146, 8.09, 5.745], [10.179, 5.104, 3.277], [1.615, 9.385, 10.333], [2.548, 8.633, 2.408], [9.588, 4.576, 5.786], [7.136, 1.805, 6.986], [3.82, 7.258, 0.338], [8.419, 0.358, 3.359], [5.572, 2.468, 10.315], [5.729, 1.926, 4.741], [0.621, 4.601, 7.897], [6.875, 6.339, 2.287], [5.057, 4.892, 3.422], [0.887, 2.624, 9.697], [6.446, 7.331, 10.013], [2.419, 5.196, 3.139], [9.68, 2.367, 7.731], [5.018, 8.217, 2.627], [1.909, 2.311, 7.304], [9.678, 10.174, 1.077], [3.164, 3.449, 0.406], [8.612, 5.573, 8.095], [4.025, 3.352, 8.427]], "Sc": [[1.215, 7.22, 10.021], [0.998, 10.036, 2.107], [3.435, 8.848, 4.366], [7.938, 7.301, 8.704], [10.084, 9.763, 9.324], [3.544, 6.643, 6.717]], "Si": [[8.643, 1.207, 7.244], [6.242, 2.196, 1.314], [5.909, 1.157, 6.152], [1.034, 4.988, 2.311], [6.655, 7.868, 2.756], [6.586, 4.849, 2.9], [9.573, 1.043, 4.287], [1.756, 2.727, 0.593], [3.399, 1.962, 7.857], [3.592, 4.523, 4.052], [1.069, 7.994, 6.994], [5.051, 6.587, 9.813], [4.447, 1.662, 3.758], [0.652, 2.987, 8.114], [2.81, 0.066, 10.363], [8.22, 10.358, 1.823], [9.856, 5.426, 7.113], [9.246, 4.219, 4.27], [3.889, 8.437, 1.461], [6.361, 8.454, 5.758], [4.506, 3.614, 9.954]]}}, "structure_relaxed_by_dft": {"cubic_cell_side_angstrom": 10.451, "positions_angstrom": {"O": [[9.514, 2.646, 4.051], [7.151, 7.872, 6.973], [9.225, 0.663, 5.818], [4.089, 9.822, 0.611], [3.721, 0.27, 4.081], [5.081, 1.647, 2.281], [10.326, 6.937, 6.647], [0.621, 9.415, 7.581], [4.465, 1.299, 6.885], [9.818, 7.861, 9.569], [3.408, 2.902, 3.941], [4.598, 6.544, 8.299], [7.394, 1.075, 1.088], [6.817, 3.624, 1.858], [6.219, 10.072, 5.874], [3.16, 0.844, 9.033], [7.691, 4.614, 4.055], [1.966, 7.177, 8.116], [2.079, 1.111, 0.989], [4.778, 7.944, 5.599], [1.005, 5.99, 1.052], [5.129, 5.033, 10.314], [0.963, 3.409, 1.774], [7.457, 8.925, 1.834], [0.472, 0.385, 3.746], [8.564, 0.043, 8.38], [3.472, 5.103, 5.534], [7.016, 8.09, 4.303], [2.125, 8.083, 5.737], [10.192, 5.095, 3.267], [1.615, 9.376, 10.319], [2.545, 8.637, 2.407], [9.589, 4.575, 5.785], [7.158, 1.809, 6.986], [3.833, 7.253, 0.351], [8.372, 0.368, 3.382], [5.591, 2.452, 10.32], [5.729, 1.936, 4.754], [0.591, 4.6, 7.89], [6.861, 6.341, 2.289], [5.064, 4.869, 3.432], [0.949, 2.655, 9.678], [6.457, 7.319, 9.991], [2.426, 5.192, 3.12], [9.706, 2.316, 7.751], [5.017, 8.24, 2.618], [1.919, 2.328, 7.279], [9.683, 10.172, 1.116], [3.204, 3.437, 0.469], [8.595, 5.572, 8.1], [4.008, 3.341, 8.466]], "Sc": [[1.21, 7.208, 9.999], [0.995, 10.076, 2.104], [3.412, 8.858, 4.388], [7.943, 7.306, 8.669], [10.117, 9.776, 9.285], [3.555, 6.649, 6.719]], "Si": [[8.646, 1.176, 7.247], [6.257, 2.198, 1.322], [5.923, 1.169, 6.162], [1.04, 4.974, 2.3], [6.649, 7.872, 2.755], [6.586, 4.849, 2.904], [9.538, 1.048, 4.291], [1.784, 2.725, 0.602], [3.394, 1.968, 7.854], [3.589, 4.521, 4.053], [1.061, 8.005, 6.994], [5.061, 6.58, 9.813], [4.451, 1.674, 3.773], [0.664, 2.996, 8.099], [2.814, 0.041, 10.344], [8.218, 10.361, 1.845], [9.834, 5.442, 7.111], [9.245, 4.228, 4.266], [3.883, 8.438, 1.46], [6.348, 8.461, 5.755], [4.519, 3.604, 9.977]]}}, "run_times": ["a learned potential's quench at 7 K/ps in LAMMPS, 4 melts to a run, 4 runs (398 to 403 atoms): 2,810 to 4,871 s each on 4 vCPUs (AMD EPYC, Intel Xeon).", "a learned potential's quench of 6 small cells in LAMMPS (78 atoms): 222 s on 4 vCPUs (AMD EPYC).", "r²SCAN relaxation, 6 runs (78 to 83 atoms): 38 to 74 s each on 16 vCPUs (AMD EPYC, Intel Xeon).", "r²SCAN single point, 6 runs (78 to 83 atoms): 7 to 10 s each on 16 vCPUs (AMD EPYC, Intel Xeon).", "HSE06 single point, 6 runs (78 to 83 atoms): 12 to 25 s each on 16 vCPUs (AMD EPYC)."]}